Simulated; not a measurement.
{"material": "Pnma GdGaO₃(100) on C222₁ BaNb₂O₆(010)", "family": "junctions of semiconductors and insulators", "design": {"substrate": "BaNb2O6", "film": "GdGaO3", "fit": 1}, "method": "One abrupt interface between two stoichiometric slabs in vacuum, at 0 K, with the film strained to the substrate. Indices are on the axes of each space group's standard setting. Each crystal was relaxed beforehand in r²SCAN+rVV10 in VASP. The learned potential PET-MAD ranked its faces and endings, and with D3 chose the arrangement, and but for magnetic metals and some other magnets set the film's thinning and inner displacements and each slab's far face, which DFT holds as they are. r²SCAN+rVV10 in our DFT code (PAW, 480 eV, dipole correction) relaxed up to 6 Å on each side of the interface, and the same atoms of each slab alone, for up to three pairs of endings. The values are those of the pair with the highest work of separation less the cost of its two cuts, which is the potential's less what the bare slabs gain in DFT. Band edges are those of the unstrained bulk crystals in HSE06, plus any spin–orbit shift from r²SCAN in VASP, lined up by the atoms' potentials in each slab's middle, and followed to the interface along any field there.", "check_against_measurements": {"summary": "The valence offsets were compared with published measurements on 103 pairs, whatever face was measured, and the conduction offsets on 40, many of them derived from measured gaps. They were 0.91 and 0.93 eV off (root mean square). Half of the valence offsets were within 0.38 eV, but 19 missed by over 1 eV, and the worst by 3.9 eV. Sorted afterwards, those with a face that is said to be made neutral by a partly filled plane, or with a warning of a field, did no better than predicting no change, and those with a gap of over 6 eV were about 1.2 eV off. The work and the dipole are unchecked. About a fifth of the library was added after this comparison: most of its magnets, ordered alloys and semimetals, every crystal of over 24 atoms, and those with Pr, Nd or a noble gas.", "properties": {"valence offset": {"bar": "missed, with a mean error in a change of 0.92 eV, against a bar of 0.35 and 1.76 for predicting no change", "least_change_taken_as_resolved": "0.95 eV"}, "conduction offset": {"bar": "missed, with a mean error in a change of 0.70 eV, against a bar of 0.35 and 1.42 for predicting no change", "least_change_taken_as_resolved": "0.95 eV"}}}, "known_limit": "Where our DFT code holds a lanthanide's 4f shell in the core, it uses pslibrary's PAW files with an added f projector. That projector was set by agreement with VASP, so a repeat in VASP isn't wholly independent.", "warnings": ["The 4f electrons of Gd are held in the core, as for a trivalent atom, by pslibrary's PAW files with an added f projector that was set by agreement with VASP.", "Only those faces of BaNb₂O₆ that have small cells were tried, so it may have one of lower energy.", "Nothing tests how far the two crystals would react in time, or whether this interface could be grown. Other faces, endings or oxygen contents can give very different values."], "caution": "Some of these results are doubtful; see the notes after them.", "substrate": {"formula": "BaNb2O6", "space_group": "C222_1", "lattice_lengths_A": [7.748, 12.237, 10.291], "face": "(010)", "cells_in_the_ending": 1, "outer_planes_before_relaxing": "O₂, BaO₂ at 0.9 Å, BaNb₄O₂ at 1.6 Å, O₂ at 2.0 Å (the cut goes through a plane of O₄, and leaves it partly filled, with O₂)", "on_the_relaxed_bare_face": "each element's outermost atom lies at a depth of 0.0 Å for O, 1.1 Å for Ba and 1.4 Å for Nb", "hse06_gap_eV": 4.34, "r2scan_rvv10_gap_without_spin_orbit_coupling_eV": 3.36, "spin_orbit_coupling_included": true, "bare_ionisation_energy_eV": 7.89, "bare_electron_affinity_eV": 3.55}, "film": {"formula": "GdGaO3", "space_group": "Pnma", "lattice_lengths_A": [5.528, 7.578, 5.285], "face": "(100)", "cells_in_the_ending": 1, "outer_planes_before_relaxing": "O₂, GdO at 0.8 Å, Ga₂O at 1.2 Å, Gd at 1.5 Å", "on_the_relaxed_bare_face": "each element's outermost atom lies at a depth of 0.0 Å for O, 0.6 Å for Gd and 1.0 Å for Ga", "note": "The lattice lengths are the unstrained crystal's, and the bare levels the strained film's.", "hse06_gap_eV": 5.82, "r2scan_rvv10_gap_without_spin_orbit_coupling_eV": 4.77, "spin_orbit_coupling_included": true, "bare_ionisation_energy_eV": 7.67, "bare_electron_affinity_eV": 1.85}, "fit": "2 cells of GdGaO₃(100) on 1 of BaNb₂O₆(010), with [010] along [100], in 79.7 Å² and 248 atoms; the film is strained by +2.2% and −2.6% in the plane and +0.4% along its normal", "values": {"valence_offset_eV": 0.21, "conduction_offset_eV": 1.69, "work_of_separation_J_per_m2": 1.65, "shortest_distance_across_A": 1.89, "interface_dipole_eV": -0.01, "alignment": "staggered (type II), with the lower conduction edge in BaNb₂O₆ and the higher valence edge in GdGaO₃"}, "standard_errors": {}, "definitions": {"valence_offset_eV": "The film's valence edge less the substrate's.", "conduction_offset_eV": "The film's conduction edge less the substrate's.", "work_of_separation_J_per_m2": "The energy to part the interface into two relaxed slabs, with the film still strained.", "shortest_distance_across_A": "The shortest distance between an atom of the substrate and one of the film.", "interface_dipole_eV": "How far joining raises the film's levels against the substrate's, from where a common vacuum level puts them."}, "search": ["the learned potential PET-MAD, with D3's dispersion, relaxed 32 placings, and has a work of separation of 1.61 J/m² for this one", "BaNb₂O₆ ends, before relaxing and in one cell of its face, in O₂, BaO₂ at 0.9 Å, BaNb₄O₂ at 1.6 Å, O₂ at 2.0 Å (the cut goes through a plane of O₄, and leaves it partly filled, with O₂)", "GdGaO₃ ends, before relaxing and in one cell of its face, in O₂, GdO at 0.8 Å, Ga₂O at 1.2 Å, Gd at 1.5 Å", "the potential has no spin, and was given Y in place of Gd"], "other_endings": [], "bonding": "shortest distance across 1.89 Å (Ga–O, the film's atom first); contacts within 1.17 times their covalent radii and 0.7 Å of both atoms' shortest: Ga–O 2.5 per nm² at 1.89–2.01 Å, O–Nb 2.5 per nm² at 2.03 Å, Gd–O 5.0 per nm² at 2.36–2.41 Å, O–Ba 5.0 per nm² at 2.72–3.24 Å", "structure": {"cell_A": [[7.748, 0.0, 0.0], [0.0, 10.291, 0.0], [0.0, 0.0, 51.2]], "symbols": "O O Ba O O O O Ba Nb Nb Nb Nb O O O O O O O O O O O O Nb Nb Nb Nb Ba O O O O Ba O O O O Ba O O O O Ba Nb Nb Nb Nb O O O O O O O O O O O O Nb Nb Nb Nb Ba O O O O Ba O O O O Ba O O O O Ba Nb Nb Nb Nb O O O O O O O O O O O O Nb Nb Nb Nb Ba O O O O Ba O O O O Gd O Ga Ga O Gd O O O O Gd O Ga Ga O Gd O O O O Gd O Ga Ga O Gd O O O O Gd O Ga Ga O Gd O O O O Gd O Ga Ga O Gd O O O O Gd O Ga Ga O Gd O O O O Gd O Ga Ga O Gd O O O O Gd O Ga Ga O Gd O O O O Gd O Ga Ga O Gd O O O O Gd O Ga Ga O Gd O O O O Gd O Ga Ga O Gd O O O O Gd O Ga Ga O Gd O O O O Gd O Ga Ga O Gd O O O O Gd O Ga Ga O Gd O O", "substrate_atoms": 108, "positions_from_the_learned_potential_A": [[2.14, 5.66, 6.89], [5.61, 9.77, 6.88], [3.87, 7.71, 8.06], [1.72, 2.68, 8.05], [6.03, 2.46, 8.05], [7.62, 4.85, 8.29], [0.12, 0.29, 8.29], [0.0, 7.72, 8.75], [1.81, 0.95, 8.81], [5.94, 4.18, 8.81], [2.05, 4.62, 8.31], [5.69, 0.52, 8.31], [3.74, 0.78, 8.42], [4.0, 4.36, 8.43], [2.17, 9.2, 9.46], [5.58, 6.23, 9.46], [2.16, 6.31, 9.44], [5.58, 9.12, 9.44], [1.72, 1.23, 10.63], [6.03, 3.91, 10.63], [1.78, 4.02, 10.57], [5.97, 1.12, 10.57], [7.74, 6.29, 11.15], [0.01, 9.15, 11.15], [1.89, 9.38, 11.38], [5.86, 6.06, 11.38], [2.04, 5.71, 11.33], [5.71, 9.73, 11.32], [3.88, 2.57, 11.72], [3.86, 9.98, 11.62], [3.89, 5.45, 11.62], [2.24, 7.7, 12.12], [5.51, 7.74, 12.12], [0.0, 2.57, 12.21], [6.25, 5.15, 13.09], [1.5, 0.0, 13.09], [1.46, 5.15, 13.09], [6.29, 0.0, 13.09], [0.0, 7.72, 13.98], [5.52, 2.58, 14.06], [2.23, 2.57, 14.06], [3.88, 4.8, 14.55], [3.87, 0.35, 14.55], [3.87, 7.72, 14.66], [5.66, 0.75, 14.79], [2.09, 4.4, 14.79], [5.94, 4.35, 14.84], [1.81, 0.79, 14.84], [0.01, 1.2, 15.05], [7.74, 3.95, 15.05], [6.06, 9.17, 15.55], [1.69, 6.26, 15.55], [6.06, 6.26, 15.58], [1.68, 9.17, 15.58], [5.56, 1.12, 16.72], [2.19, 4.03, 16.72], [5.56, 4.03, 16.75], [2.19, 1.12, 16.75], [3.87, 6.34, 17.26], [3.88, 9.09, 17.26], [5.69, 9.5, 17.46], [2.06, 5.94, 17.46], [5.96, 5.89, 17.52], [1.79, 9.54, 17.52], [0.0, 2.57, 17.64], [7.74, 9.94, 17.75], [0.0, 5.49, 17.75], [6.1, 7.72, 18.24], [1.65, 7.72, 18.24], [3.87, 2.57, 18.33], [2.37, 5.15, 19.21], [5.38, 0.0, 19.21], [5.33, 5.15, 19.21], [2.42, 0.0, 19.21], [3.88, 7.66, 20.2], [1.62, 2.6, 20.13], [6.14, 2.56, 20.3], [7.73, 4.79, 20.67], [7.73, 0.31, 20.67], [7.71, 7.71, 20.63], [1.75, 0.85, 20.82], [5.66, 4.37, 20.98], [1.78, 4.54, 20.96], [5.66, 0.75, 20.95], [3.85, 1.15, 21.11], [3.85, 3.97, 21.12], [2.14, 9.11, 21.68], [5.7, 6.21, 21.68], [2.12, 6.22, 21.86], [5.64, 9.17, 21.69], [1.69, 1.09, 22.73], [5.9, 4.04, 22.95], [1.69, 3.98, 22.81], [5.89, 1.04, 22.92], [7.73, 5.85, 23.79], [7.73, 9.45, 23.76], [1.98, 9.46, 23.49], [5.72, 5.91, 23.73], [1.84, 5.65, 23.95], [5.83, 9.52, 23.69], [3.77, 2.53, 23.6], [3.7, 10.08, 24.14], [3.89, 5.37, 24.16], [2.15, 7.7, 24.01], [5.21, 7.67, 23.61], [7.73, 2.48, 24.09], [2.15, 3.86, 25.27], [5.66, 9.12, 25.55], [5.61, 4.34, 44.32], [2.01, 4.34, 44.31], [7.68, 5.09, 43.72], [3.8, 7.27, 43.65], [2.0, 7.9, 43.32], [5.62, 7.89, 43.33], [7.68, 2.95, 43.35], [3.81, 5.13, 43.22], [6.16, 6.26, 42.37], [1.45, 6.26, 42.37], [5.32, 3.63, 41.67], [2.28, 3.64, 41.66], [7.68, 7.64, 41.06], [3.81, 5.78, 40.91], [1.9, 5.25, 40.69], [5.71, 5.25, 40.69], [7.68, 4.71, 40.56], [3.8, 2.77, 40.27], [6.17, 6.78, 39.56], [1.43, 6.78, 39.56], [5.32, 4.21, 39.02], [2.31, 4.23, 39.03], [7.68, 5.35, 38.28], [3.78, 7.27, 38.08], [1.87, 7.8, 37.91], [5.74, 7.8, 37.91], [7.7, 3.19, 37.74], [3.8, 5.11, 37.54], [6.17, 6.25, 36.8], [1.43, 6.23, 36.79], [5.3, 3.66, 36.25], [2.3, 3.68, 36.25], [7.68, 7.68, 35.51], [3.83, 5.76, 35.3], [1.87, 5.23, 35.13], [5.74, 5.23, 35.13], [7.66, 4.7, 34.97], [3.81, 2.78, 34.76], [6.18, 6.81, 34.02], [1.44, 6.78, 34.02], [5.32, 4.21, 33.47], [2.31, 4.23, 33.47], [7.68, 5.35, 32.73], [3.78, 7.27, 32.53], [1.87, 7.8, 32.36], [5.74, 7.8, 32.36], [7.7, 3.19, 32.19], [3.8, 5.11, 31.99], [6.17, 6.25, 31.25], [1.43, 6.23, 31.24], [5.28, 3.67, 30.71], [2.29, 3.67, 30.72], [7.67, 7.71, 29.97], [3.82, 5.77, 29.79], [1.87, 5.22, 29.62], [5.74, 5.22, 29.6], [7.65, 4.7, 29.41], [3.74, 2.78, 29.21], [6.16, 6.78, 28.5], [1.47, 6.8, 28.6], [5.28, 4.23, 27.92], [2.27, 4.23, 28.0], [7.7, 5.38, 27.2], [3.82, 7.33, 26.98], [1.83, 7.74, 26.98], [5.8, 7.75, 26.83], [7.64, 3.26, 26.7], [3.71, 5.15, 26.51], [5.95, 6.01, 25.77], [1.67, 6.17, 25.92], [5.61, 9.48, 44.32], [2.01, 9.49, 44.31], [7.68, 10.24, 43.72], [3.8, 2.13, 43.65], [2.0, 2.75, 43.32], [5.62, 2.75, 43.33], [7.68, 8.1, 43.35], [3.81, 10.28, 43.22], [6.16, 1.11, 42.37], [1.45, 1.11, 42.37], [5.32, 8.78, 41.67], [2.28, 8.78, 41.66], [7.68, 2.5, 41.06], [3.81, 0.63, 40.91], [1.9, 0.1, 40.69], [5.71, 0.1, 40.69], [7.68, 9.86, 40.56], [3.8, 7.91, 40.27], [6.17, 1.63, 39.56], [1.43, 1.64, 39.56], [5.32, 9.35, 39.02], [2.31, 9.38, 39.03], [7.68, 0.2, 38.28], [3.78, 2.13, 38.08], [1.87, 2.66, 37.91], [5.74, 2.66, 37.91], [7.7, 8.33, 37.74], [3.8, 10.26, 37.54], [6.17, 1.11, 36.8], [1.43, 1.08, 36.79], [5.3, 8.8, 36.25], [2.3, 8.83, 36.25], [7.68, 2.54, 35.51], [3.83, 0.62, 35.3], [1.87, 0.08, 35.13], [5.74, 0.09, 35.13], [7.66, 9.85, 34.97], [3.81, 7.92, 34.76], [6.18, 1.66, 34.02], [1.44, 1.63, 34.02], [5.32, 9.35, 33.47], [2.31, 9.38, 33.47], [7.68, 0.2, 32.73], [3.78, 2.13, 32.53], [1.87, 2.66, 32.36], [5.74, 2.66, 32.36], [7.7, 8.33, 32.19], [3.8, 10.26, 31.99], [6.17, 1.11, 31.25], [1.43, 1.08, 31.24], [5.33, 8.82, 30.73], [2.31, 8.81, 30.68], [7.72, 2.54, 29.97], [3.79, 0.62, 29.77], [1.86, 0.08, 29.55], [5.76, 0.08, 29.61], [7.71, 9.85, 29.36], [3.84, 7.94, 29.22], [6.17, 1.66, 28.6], [1.47, 1.68, 28.51], [5.32, 9.38, 28.02], [2.37, 9.36, 27.86], [7.6, 0.08, 27.05], [3.79, 2.28, 26.93], [1.8, 2.64, 26.78], [5.86, 2.64, 27.04], [0.01, 8.2, 26.79], [3.91, 0.11, 26.45], [5.96, 1.3, 25.8], [1.58, 0.92, 25.8]], "relaxed_positions_A": [[2.14, 5.66, 6.89], [5.61, 9.77, 6.88], [3.87, 7.71, 8.06], [1.72, 2.68, 8.05], [6.03, 2.46, 8.05], [7.62, 4.85, 8.29], [0.12, 0.29, 8.29], [0.0, 7.72, 8.75], [1.81, 0.95, 8.81], [5.94, 4.18, 8.81], [2.05, 4.62, 8.31], [5.69, 0.52, 8.31], [3.74, 0.78, 8.42], [4.0, 4.36, 8.43], [2.17, 9.2, 9.46], [5.58, 6.23, 9.46], [2.16, 6.31, 9.44], [5.58, 9.12, 9.44], [1.72, 1.23, 10.63], [6.03, 3.91, 10.63], [1.78, 4.02, 10.57], [5.97, 1.12, 10.57], [7.74, 6.29, 11.15], [0.01, 9.15, 11.15], [1.89, 9.38, 11.38], [5.86, 6.06, 11.38], [2.04, 5.71, 11.33], [5.71, 9.73, 11.32], [3.88, 2.57, 11.72], [3.86, 9.98, 11.62], [3.89, 5.45, 11.62], [2.24, 7.7, 12.12], [5.51, 7.74, 12.12], [0.0, 2.57, 12.21], [6.25, 5.15, 13.09], [1.5, 0.0, 13.09], [1.46, 5.15, 13.09], [6.29, 0.0, 13.09], [0.0, 7.72, 13.98], [5.52, 2.58, 14.06], [2.23, 2.57, 14.06], [3.88, 4.8, 14.55], [3.87, 0.35, 14.55], [3.87, 7.72, 14.66], [5.66, 0.75, 14.79], [2.09, 4.4, 14.79], [5.94, 4.35, 14.84], [1.81, 0.79, 14.84], [0.01, 1.2, 15.05], [7.74, 3.95, 15.05], [6.06, 9.17, 15.55], [1.69, 6.26, 15.55], [6.06, 6.26, 15.58], [1.68, 9.17, 15.58], [5.56, 1.12, 16.72], [2.19, 4.03, 16.72], [5.56, 4.03, 16.75], [2.19, 1.12, 16.75], [3.87, 6.34, 17.26], [3.88, 9.09, 17.26], [5.69, 9.5, 17.46], [2.06, 5.94, 17.46], [5.96, 5.89, 17.52], [1.79, 9.54, 17.52], [0.0, 2.57, 17.64], [7.74, 9.94, 17.75], [0.0, 5.49, 17.75], [6.1, 7.72, 18.24], [1.65, 7.72, 18.24], [3.87, 2.57, 18.33], [2.37, 5.15, 19.21], [5.38, 0.0, 19.21], [5.33, 5.15, 19.21], [2.42, 0.0, 19.21], [3.88, 7.66, 20.24], [1.63, 2.6, 20.14], [6.13, 2.57, 20.3], [7.72, 4.81, 20.67], [7.72, 0.34, 20.67], [7.71, 7.7, 20.66], [1.76, 0.85, 20.84], [5.66, 4.37, 20.99], [1.78, 4.53, 20.96], [5.67, 0.75, 20.96], [3.85, 1.16, 21.11], [3.85, 3.98, 21.14], [2.13, 9.13, 21.7], [5.68, 6.22, 21.69], [2.12, 6.22, 21.86], [5.66, 9.18, 21.7], [1.71, 1.11, 22.75], [5.9, 4.05, 22.96], [1.69, 3.97, 22.81], [5.88, 1.05, 22.92], [7.72, 5.88, 23.78], [7.73, 9.5, 23.81], [1.97, 9.49, 23.52], [5.71, 5.93, 23.74], [1.83, 5.65, 23.96], [5.82, 9.54, 23.73], [3.77, 2.54, 23.64], [3.72, 10.07, 24.15], [3.89, 5.37, 24.16], [2.14, 7.72, 24.0], [5.21, 7.7, 23.64], [7.72, 2.48, 24.1], [2.07, 3.91, 25.26], [5.71, 9.12, 25.58], [5.6, 4.33, 44.35], [2.0, 4.33, 44.35], [7.68, 5.08, 43.75], [3.8, 7.26, 43.68], [1.99, 7.88, 43.36], [5.61, 7.88, 43.36], [7.68, 2.94, 43.38], [3.8, 5.12, 43.25], [6.16, 6.25, 42.41], [1.44, 6.25, 42.4], [5.32, 3.62, 41.7], [2.28, 3.62, 41.7], [7.67, 7.63, 41.1], [3.8, 5.76, 40.94], [1.89, 5.24, 40.73], [5.71, 5.23, 40.73], [7.67, 4.7, 40.6], [3.8, 2.75, 40.31], [6.17, 6.76, 39.59], [1.42, 6.77, 39.6], [5.31, 4.19, 39.06], [2.3, 4.22, 39.06], [7.68, 5.33, 38.32], [3.78, 7.26, 38.12], [1.87, 7.79, 37.95], [5.74, 7.79, 37.95], [7.7, 3.18, 37.78], [3.8, 5.1, 37.58], [6.17, 6.24, 36.84], [1.43, 6.21, 36.83], [5.3, 3.64, 36.29], [2.3, 3.67, 36.28], [7.68, 7.67, 35.54], [3.82, 5.75, 35.34], [1.87, 5.22, 35.17], [5.74, 5.22, 35.17], [7.66, 4.69, 35.0], [3.8, 2.76, 34.8], [6.18, 6.79, 34.06], [1.44, 6.77, 34.06], [5.31, 4.19, 33.51], [2.3, 4.22, 33.51], [7.68, 5.33, 32.77], [3.78, 7.26, 32.56], [1.87, 7.79, 32.4], [5.74, 7.79, 32.4], [7.7, 3.18, 32.23], [3.8, 5.1, 32.02], [6.17, 6.24, 31.28], [1.43, 6.21, 31.28], [5.32, 3.65, 30.73], [2.27, 3.65, 30.75], [7.68, 7.71, 29.98], [3.82, 5.7, 29.77], [1.86, 5.2, 29.66], [5.75, 5.2, 29.64], [7.66, 4.72, 29.44], [3.75, 2.77, 29.23], [6.13, 6.76, 28.52], [1.52, 6.78, 28.61], [5.32, 4.21, 27.93], [2.22, 4.22, 28.0], [7.72, 5.36, 27.22], [3.82, 7.37, 26.97], [1.84, 7.74, 27.0], [5.79, 7.73, 26.86], [7.64, 3.19, 26.72], [3.72, 5.15, 26.53], [5.95, 6.0, 25.76], [1.69, 6.21, 25.91], [5.6, 9.47, 44.35], [2.0, 9.48, 44.35], [7.68, 10.22, 43.75], [3.8, 2.11, 43.68], [1.99, 2.74, 43.36], [5.61, 2.74, 43.36], [7.68, 8.08, 43.38], [3.8, 10.26, 43.25], [6.16, 1.1, 42.41], [1.44, 1.1, 42.4], [5.32, 8.77, 41.7], [2.28, 8.77, 41.7], [7.67, 2.49, 41.1], [3.8, 0.62, 40.94], [1.89, 0.09, 40.73], [5.71, 0.09, 40.73], [7.67, 9.85, 40.6], [3.8, 7.9, 40.31], [6.17, 1.62, 39.59], [1.42, 1.63, 39.6], [5.31, 9.34, 39.06], [2.3, 9.37, 39.06], [7.68, 0.19, 38.32], [3.78, 2.11, 38.12], [1.87, 2.64, 37.95], [5.74, 2.64, 37.95], [7.7, 8.32, 37.78], [3.8, 10.24, 37.58], [6.17, 1.09, 36.84], [1.43, 1.07, 36.83], [5.3, 8.79, 36.29], [2.3, 8.81, 36.28], [7.68, 2.52, 35.54], [3.82, 0.61, 35.34], [1.87, 0.07, 35.17], [5.74, 0.07, 35.17], [7.66, 9.83, 35.0], [3.8, 7.91, 34.8], [6.18, 1.65, 34.06], [1.44, 1.62, 34.06], [5.31, 9.34, 33.51], [2.3, 9.37, 33.51], [7.68, 0.19, 32.77], [3.78, 2.11, 32.56], [1.87, 2.64, 32.4], [5.74, 2.64, 32.4], [7.7, 8.32, 32.23], [3.8, 10.24, 32.02], [6.17, 1.09, 31.28], [1.43, 1.07, 31.28], [5.35, 8.8, 30.75], [2.27, 8.8, 30.71], [7.71, 2.52, 29.99], [3.79, 0.57, 29.76], [1.86, 0.07, 29.58], [5.75, 0.07, 29.64], [7.7, 9.89, 29.38], [3.84, 7.91, 29.25], [6.11, 1.64, 28.6], [1.51, 1.66, 28.51], [5.34, 9.35, 28.04], [2.33, 9.35, 27.88], [7.6, 0.07, 27.05], [3.79, 2.35, 26.87], [1.79, 2.63, 26.79], [5.85, 2.63, 27.04], [-0.0, 8.14, 26.85], [3.9, 0.11, 26.49], [5.94, 1.3, 25.77], [1.6, 0.91, 25.77]], "largest_force_eV_per_A": 0.028}, "notes_on_the_results": {"warnings": ["BaNb₂O₆'s bare levels, and so the dipole, are those of its partly filled plane, and may be far from a real surface's. So may the line-up, where the crystals hardly bond.", "The joined cell has rearranged, moving an atom of O in BaNb₂O₆ by 1.4 Å, and another search could end elsewhere."]}, "run_times": ["structure search with the learned potential PET-MAD and D3 (248 atoms): 686 s on 16 vCPUs (AMD EPYC).", "r²SCAN+rVV10 potentials and edges of a bulk crystal in our DFT code (36 atoms): 14 s on 16 vCPUs (AMD EPYC).", "HSE06 band edges of a bulk crystal in our DFT code (36 atoms): 18 s on 60 vCPUs (AMD EPYC).", "r²SCAN+rVV10 potentials and edges of a bulk crystal in our DFT code (20 atoms): 6 s on 16 vCPUs (AMD EPYC).", "HSE06 band edges of a bulk crystal in our DFT code (20 atoms): 21 s on 60 vCPUs (AMD EPYC).", "r²SCAN+rVV10 relaxation of a slab in our DFT code, 2 runs (140 to 248 atoms): 571 to 3,339 s each on 16 vCPUs (AMD EPYC).", "r²SCAN+rVV10 single point of a slab in our DFT code, 2 runs (140 to 248 atoms): 182 to 2,197 s each on 16 vCPUs (AMD EPYC).", "r²SCAN+rVV10 relaxation of a slab in our DFT code (108 atoms): 66 s on 16 vCPUs (AMD EPYC).", "r²SCAN+rVV10 single point of a slab in our DFT code (108 atoms): 199 s on 16 vCPUs (Intel Xeon)."]}